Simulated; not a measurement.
{"formula": "La2PtGa7", "space_group": "P4mm", "property": "plasma frequency and Fermi velocity", "method": {"name": "r²SCAN", "program": "The DFT code and BoltzTraP2 26.3.1", "known_error": "In our tests on 28 metals, its plasma frequencies missed the measured ones by 13% in the median and were mostly too high, most of all in the magnets Fe and FeSn, at 1.7 and 2.6 times the measured."}, "notes": ["BoltzTraP2 interpolated the bands from 660 irreducible k-points. The sums over the Fermi surface are at 300 K, without spin–orbit coupling. The plasma frequency is Drude's, unscreened. All electrons are taken to have one mean free path λ, which isn't calculated. Correlations that make electrons heavier are left out."], "values": {"plasma_frequency_eV": 3.24, "rms_fermi_velocity_1e5_m_per_s": 5.79, "resistivity_times_mean_free_path_1e-16_ohm_m2": 29.8, "lowest_plasma_frequency_eV": 2.11, "highest_plasma_frequency_eV": 3.68, "resistivity_times_mean_free_path_along_best_axis_1e-16_ohm_m2": 23.6, "resistivity_times_mean_free_path_along_worst_axis_1e-16_ohm_m2": 63.1}, "structure": {"cell": {"a": 4.392, "c": 10.457}, "sites": [["La", "1a", 0, 0, 0], ["La", "1b", 0.5, 0.5, 0.4889], ["Pt", "1a", 0, 0, 0.3544], ["Ga", "1a", 0, 0, 0.5894], ["Ga", "1b", 0.5, 0.5, 0.1002], ["Ga", "1b", 0.5, 0.5, 0.8635], ["Ga", "2c", 0.5, 0, 0.2405], ["Ga", "2c", 0.5, 0, 0.7332]], "relaxed_in": "r²SCAN", "starting_structure": "a guess, made by putting other elements into another crystal's structure, and relaxing or resizing it with learned potentials"}, "ground_state": {"method": "r²SCAN", "program": "dft", "energy_above_hull_meV_per_atom": 0, "magnetic_order": "none"}, "notes_on_the_results": {"notes": ["The plasma frequency is 3.68 eV in the ab plane and 2.11 along c, with a root mean square of 3.24. On their own k-mesh, these sums have 0.24 states per eV and atom at the Fermi level.", "The resistivity times λ is 23.6 × 10⁻¹⁶ Ω m² in the ab plane and 63.1 along c, with a harmonic mean of 29.8."]}, "run_times": {"this_property": ["r²SCAN single point with band energies (10 atoms, 256 k-points, bands at 50 k-points): 29 s on 4 vCPUs (AMD EPYC).", "r²SCAN single point with band energies, 6 runs (10 atoms, 256 k-points): from 16 s (bands at 115 k-points) to 56 s (bands at 660 k-points) on 16 vCPUs (AMD EPYC), summing to 3.0 min.", "BoltzTraP2, band interpolation and Boltzmann transport, 4 runs (10 atoms): from 3 s (6 bands, 50 irreducible k-points) to 6 s (6 bands, 660 irreducible k-points) on 4 vCPUs (AMD EPYC), summing to 17 s.", "Together these used 51 vCPU-minutes."]}}